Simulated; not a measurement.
{"formula": "Ba2SrGe12O27", "space_group": "C2", "property": "elastic stiffness", "method": {"name": "r²SCAN, from the stresses under strains of about 1% with the atoms relaxed, at 0 K", "program": "dft", "known_error": "In our tests of r²SCAN on semiconductors and insulators without moments, the bulk modulus was typically 6% from the measured one (167 crystals), and the shear modulus 4%, mostly too high (57)."}, "notes": ["The constants are the independent ones, in Voigt's notation, with x along a and y in the plane of a and b.", "The first three moduli are a polycrystal's, as Hill's means of Reuss's and Voigt's bounds, and they give the sound speeds and the Debye temperature. The hydrostatic bulk modulus is a single crystal's, in the limit of zero pressure. The minimum conductivity is Cahill's estimate of what vibrations alone would carry in the same solid fully disordered, at high temperature, and isn't the crystal's.", "An elastically stable crystal can still have unstable vibrations.", "The remaining notes are on the crystal's structure and ground state.", "The gap in r²SCAN is typically 20 to 30% too narrow, by our tests."], "values": {"bulk_modulus_GPa": 99.0, "shear_modulus_GPa": 47.0, "young_modulus_GPa": 122, "poisson_ratio": 0.3, "elastically_stable": true, "elastic_constants_GPa": {"C11": 152, "C12": 68.9, "C13": 65.8, "C22": 153, "C23": 64.2, "C33": 191, "C44": 46.1, "C55": 52.2, "C66": 40.7, "C15": -4.2, "C25": 2.4, "C35": -0.2, "C46": 6.3}, "density_g_per_cm3": 5.02, "hydrostatic_bulk_modulus_GPa": 98.7, "bulk_modulus_bounds_GPa": [98.7, 99.4], "shear_modulus_bounds_GPa": [46.3, 47.7], "universal_anisotropy_index": 0.16, "bulk_over_shear_modulus": 2.11, "young_moduli_along_x_y_z_GPa": [113, 115, 153], "linear_compressibilities_along_x_y_z_per_TPa": [3.71, 3.71, 2.71], "longitudinal_sound_speed_km_per_s": 5.67, "transverse_sound_speed_km_per_s": 3.06, "mean_sound_speed_km_per_s": 3.41, "debye_temperature_K": 431, "minimum_lattice_thermal_conductivity_W_per_m_K": 1.2}, "structure": {"cell": {"a": 20.029, "b": 11.56, "c": 4.76, "beta": 90.48}, "sites": [["Ba", "4c", 0.1659, 0.0004, 0.0027], ["Sr", "2a", 0, 0.4938, 0], ["Ge", "2a", 0, 0.1676, 0], ["Ge", "2b", 0, 0.986, 0.5], ["Ge", "4c", 0.074, 0.7499, 0.4021], ["Ge", "4c", 0.0887, 0.2578, 0.5], ["Ge", "4c", 0.1653, 0.6641, 0.8969], ["Ge", "4c", 0.1682, 0.4842, 0.405], ["Ge", "4c", 0.2445, 0.259, 0.5908], ["O", "2b", 0, 0.6782, 0.5], ["O", "4c", 0.0314, 0.2904, 0.7659], ["O", "4c", 0.0446, 0.0599, 0.763], ["O", "4c", 0.0544, 0.8947, 0.3034], ["O", "4c", 0.0759, 0.1541, 0.2363], ["O", "4c", 0.0885, 0.6576, 0.1189], ["O", "4c", 0.1048, 0.3854, 0.2992], ["O", "4c", 0.1241, 0.5515, 0.6735], ["O", "4c", 0.1307, 0.7824, 0.6711], ["O", "4c", 0.1624, 0.2186, 0.6914], ["O", "4c", 0.2006, 0.78, 0.1278], ["O", "4c", 0.2061, 0.5538, 0.1249], ["O", "4c", 0.2414, 0.4069, 0.4985], ["O", "4c", 0.2429, 0.6584, 0.6763]], "relaxed_in": "r²SCAN", "starting_structure": "a guess, made by putting other elements into another crystal's structure, and relaxing or resizing it with learned potentials"}, "ground_state": {"method": "r²SCAN", "program": "dft", "energy_above_hull_meV_per_atom": 1, "magnetic_order": "none"}, "run_times": {"this_property": ["r²SCAN relaxation in a fixed cell for the elastic constants, 9 runs (42 atoms, 40 k-points): from 37 s (2 steps) to 3.4 min (6 steps) on 16 vCPUs, summing to 15 min."]}}